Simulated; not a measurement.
{"material": "R-3m SrZrN₂(10-14) on R3m InSe(0001)", "family": "junctions of semiconductors and insulators", "design": {"substrate": "InSe R3m", "film": "SrZrN2", "fit": 1}, "method": "One abrupt interface between two stoichiometric slabs in vacuum, at 0 K, with the film strained to the substrate. Indices are on the axes of each space group's standard setting. Each crystal was relaxed beforehand in r²SCAN+rVV10 in VASP. The learned potential PET-MAD ranked its faces and endings, and with D3 chose the arrangement, and but for magnetic metals and some other magnets set the film's thinning and inner displacements and each slab's far face, which DFT holds as they are. r²SCAN+rVV10 in our DFT code (PAW, 480 eV, dipole correction) relaxed up to 6 Å on each side of the interface, and the same atoms of each slab alone, for up to three pairs of endings. The values are those of the pair with the highest work of separation less the cost of its two cuts, which is the potential's less what the bare slabs gain in DFT. Band edges are those of the unstrained bulk crystals in HSE06, plus any spin–orbit shift, lined up by the atoms' potentials in each slab's middle, and followed to the interface along any field there. The spin–orbit shifts of InSe and SrZrN₂ are from r²SCAN in VASP. A bare slab's levels follow its field only until a band edge reaches the Fermi level, but the dipole follows it all the way, as the joined cell's levels do.", "check_against_measurements": {"summary": "The valence offsets were compared with published measurements on 103 pairs, whatever face was measured, and the conduction offsets on 40, many of them derived from measured gaps. They were 0.91 and 0.93 eV off (root mean square). Half of the valence offsets were within 0.38 eV, but 19 missed by over 1 eV, and the worst by 3.9 eV. Sorted afterwards, those with a face that is said to be made neutral by a partly filled plane, or with a warning of a field, did no better than predicting no change, and those with a gap of over 6 eV were about 1.2 eV off. The work and the dipole are unchecked. About a fifth of the library was added after this comparison: most of its magnets, ordered alloys and semimetals, every crystal of over 24 atoms, and those with Pr, Nd or a noble gas.", "properties": {"valence offset": {"bar": "missed, with a mean error in a change of 0.92 eV, against a bar of 0.35 and 1.76 for predicting no change", "least_change_taken_as_resolved": "0.95 eV"}, "conduction offset": {"bar": "missed, with a mean error in a change of 0.70 eV, against a bar of 0.35 and 1.42 for predicting no change", "least_change_taken_as_resolved": "0.95 eV"}}}, "known_limit": "Our DFT code often warns that a k-mesh, which is shifted off Γ, lacks the crystal's symmetry. For 107 bulk crystals with that warning, the HSE06 gaps were within 0.1 eV of VASP's. Its effect on the slabs is untested.", "warnings": ["Nothing tests how far the two crystals would react in time, or whether this interface could be grown. Other faces, endings or oxygen contents can give very different values."], "caution": "Some of these results are doubtful; see the notes after them.", "substrate": {"formula": "InSe", "space_group": "R3m", "lattice_lengths_A": [4.022, 4.022, 25.297], "face": "(0001)", "cells_in_the_ending": 1, "outer_planes_before_relaxing": "Se, In at 1.3 Å", "on_the_relaxed_bare_face": "each element's outermost atom lies at a depth of 0.0 Å for Se and 1.3 Å for In", "hse06_gap_eV": 1.12, "r2scan_rvv10_gap_without_spin_orbit_coupling_eV": 0.8, "spin_orbit_coupling_included": true, "bare_ionisation_energy_eV": 5.68, "bare_electron_affinity_eV": 4.55}, "film": {"formula": "SrZrN2", "space_group": "R-3m", "lattice_lengths_A": [3.37, 3.37, 17.731], "face": "(10-14)", "cells_in_the_ending": 1, "outer_planes_before_relaxing": "SrZrN, N at 0.3 Å, SrZrN at 2.5 Å, N at 2.8 Å", "on_the_relaxed_bare_face": "each element's outermost atom lies at a depth of 0.0 Å for Sr, 0.2 Å for N and 0.4 Å for Zr", "note": "The lattice lengths are the unstrained crystal's, and the bare levels the strained film's.", "hse06_gap_eV": 1.15, "r2scan_rvv10_gap_without_spin_orbit_coupling_eV": 0.6, "spin_orbit_coupling_included": true, "bare_ionisation_energy_eV": null, "bare_electron_affinity_eV": null}, "fit": "4 cells of SrZrN₂(10-14) on 7 of InSe(0001), with [1-210] along [10-10], in 98.1 Å² and 244 atoms; the film is strained by +3.4% and −0.5% in the plane and −0.3% along its normal", "values": {"valence_offset_eV": 0.99, "conduction_offset_eV": 1.01, "work_of_separation_J_per_m2": 0.46, "shortest_distance_across_A": 3.16, "interface_dipole_eV": -0.97, "alignment": "staggered (type II), with the lower conduction edge in InSe and the higher valence edge in SrZrN₂"}, "standard_errors": {"valence_offset_eV": 0.2, "conduction_offset_eV": 0.2, "interface_dipole_eV": 0.2}, "definitions": {"valence_offset_eV": "The film's valence edge less the substrate's.", "conduction_offset_eV": "The film's conduction edge less the substrate's.", "work_of_separation_J_per_m2": "The energy to part the interface into two relaxed slabs, with the film still strained.", "shortest_distance_across_A": "The shortest distance between an atom of the substrate and one of the film.", "interface_dipole_eV": "How far joining raises the film's levels against the substrate's, from where a common vacuum level puts them.", "standard_errors": "Rough allowances for tied endings, a field in a slab, charge in r²SCAN's bands or a semimetal's gap on the k-mesh. They aren't statistical, and leave out the method's own error."}, "search": ["the learned potential PET-MAD, with D3's dispersion, relaxed 32 placings, and has a work of separation of 0.75 J/m² for this one", "InSe ends, before relaxing and in one cell of its face, in Se, In at 1.3 Å", "SrZrN₂ ends, before relaxing and in one cell of its face, in SrZrN, N at 0.3 Å, SrZrN at 2.5 Å, N at 2.8 Å"], "other_endings": [], "bonding": "shortest distance across 3.16 Å (Sr–Se, the film's atom first); contacts within 1.17 times their covalent radii and 0.7 Å of both atoms' shortest: Sr–Se 4.1 per nm² at 3.16–3.35 Å, Zr–Se 2.0 per nm² at 3.29–3.42 Å", "structure": {"cell_A": [[0.0, 6.966, 0.0], [-14.077, -3.483, 0.0], [0.0, 0.0, 61.44]], "symbols": "Se In In Se Se In In Se Se In In Se Se In In Se Se In In Se Se In In Se Se In In Se Se In In Se Se In In Se Se In In Se Se In In Se Se In In Se Se In In Se Se In In Se Se In In Se Se In In Se Se In In Se Se In In Se Se In In Se Se In In Se Se In In Se N Sr Zr N N Sr Zr N N Sr Zr N N Sr Zr N N Sr Zr N N Sr Zr N N Sr Zr N N Sr Zr N N Sr Zr N N Sr Zr N N Sr Zr N N Sr Zr N N Sr Zr N N Sr Zr N N Sr Zr N N Sr Zr N N Sr Zr N N Sr Zr N N Sr Zr N N Sr Zr N N Sr Zr N N Sr Zr N N Sr Zr N N Sr Zr N N Sr Zr N N Sr Zr N N Sr Zr N N Sr Zr N N Sr Zr N N Sr Zr N N Sr Zr N N Sr Zr N N Sr Zr N N Sr Zr N N Sr Zr N N Sr Zr N N Sr Zr N N Sr Zr N N Sr Zr N N Sr Zr N", "substrate_atoms": 84, "positions_from_the_learned_potential_A": [[-10.05, 3.49, 6.98], [-12.06, 2.33, 8.25], [-12.07, 2.32, 11.05], [-8.04, 0.0, 12.32], [-12.07, 2.32, 15.42], [-10.06, 1.16, 16.69], [-10.06, 1.16, 19.48], [-12.07, 2.32, 20.75], [-10.06, 1.16, 23.85], [-12.06, -0.0, 25.1], [-14.06, -3.47, 27.88], [-10.05, 1.1, 29.31], [-6.03, 3.49, 6.98], [-8.04, 2.33, 8.25], [-8.04, 2.32, 11.05], [-4.02, 0.0, 12.32], [-8.04, 2.32, 15.42], [-6.03, 1.16, 16.69], [-6.03, 1.16, 19.48], [-8.04, 2.32, 20.75], [-6.03, 1.16, 23.85], [-8.05, 0.0, 25.1], [-10.04, 3.37, 27.93], [-5.99, 1.12, 29.11], [-8.04, 0.01, 6.98], [-10.05, -1.15, 8.25], [-10.06, -1.16, 11.05], [-6.03, 3.48, 12.32], [-10.06, -1.16, 15.42], [-8.04, 4.64, 16.69], [-8.04, 4.64, 19.48], [-10.06, -1.16, 20.75], [-8.04, 4.64, 23.85], [-10.06, 3.48, 25.11], [-11.98, -0.06, 27.89], [-8.02, 4.6, 29.18], [-2.01, 3.49, 6.98], [-4.02, 2.33, 8.25], [-4.02, 2.32, 11.05], [-0.0, 0.0, 12.32], [-4.02, 2.32, 15.42], [-2.01, 1.16, 16.69], [-2.01, 1.16, 19.48], [-4.02, 2.32, 20.75], [-2.01, 1.16, 23.85], [-4.02, -0.0, 25.11], [-5.98, 3.49, 27.88], [-1.98, 1.12, 29.3], [-4.02, 0.01, 6.98], [-6.03, -1.15, 8.25], [-6.03, -1.16, 11.05], [-2.01, 3.48, 12.32], [-6.03, -1.16, 15.42], [-4.02, 4.64, 16.69], [-4.02, 4.64, 19.48], [-6.03, -1.16, 20.75], [-4.02, 4.64, 23.85], [-6.03, 3.49, 25.08], [-8.06, -0.04, 27.9], [-4.0, 4.6, 29.33], [-12.06, 0.01, 6.98], [-14.07, -1.15, 8.25], [-0.0, 2.32, 11.05], [-10.06, 3.48, 12.32], [-0.0, 2.32, 15.42], [-12.07, -2.32, 16.69], [-12.07, -2.32, 19.48], [0.0, 2.32, 20.75], [-12.07, -2.32, 23.85], [-0.0, 0.01, 25.08], [-2.05, 3.4, 27.92], [-12.03, -2.36, 29.24], [-14.07, -3.48, 6.98], [-2.01, 5.81, 8.25], [-2.01, 5.81, 11.05], [-12.07, 0.0, 12.32], [-2.01, 5.81, 15.42], [-14.08, 1.16, 16.69], [0.0, 4.64, 19.48], [-2.01, 5.81, 20.75], [-0.0, 4.64, 23.85], [-2.02, 3.49, 25.11], [-3.92, -0.1, 27.93], [-14.05, 1.12, 29.09], [-4.91, 1.21, 54.26], [-14.05, 2.95, 54.46], [-3.5, -0.51, 54.04], [-1.91, 1.2, 54.03], [-3.39, -0.52, 51.99], [-5.4, 1.23, 51.82], [-1.77, 1.2, 51.85], [-0.33, 6.44, 51.68], [-1.79, 1.17, 49.59], [-3.78, -0.54, 49.41], [-0.25, 6.49, 49.4], [-5.78, 1.19, 49.24], [-0.19, 6.4, 47.16], [-2.18, 1.21, 46.98], [-5.69, 1.27, 46.97], [-4.18, -0.55, 46.81], [-5.64, 1.17, 44.73], [-0.59, 6.43, 44.55], [-4.1, -0.47, 44.54], [-2.58, 1.19, 44.38], [-4.04, -0.57, 42.3], [-6.03, 1.21, 42.12], [-2.5, 1.27, 42.11], [-0.99, 6.42, 41.95], [-2.44, 1.17, 39.87], [-4.43, -0.54, 39.69], [-0.9, 6.49, 39.68], [-6.43, 1.19, 39.52], [-0.85, 6.4, 37.43], [-2.84, 1.21, 37.26], [-6.35, 1.27, 37.25], [-4.83, -0.55, 37.09], [-6.29, 1.24, 35.02], [-1.21, 6.48, 34.83], [-4.83, -0.57, 34.79], [-3.23, 1.27, 34.68], [-4.71, -0.58, 32.66], [-6.63, 4.66, 32.06], [-3.12, 4.79, 32.57], [-1.71, 6.38, 32.42], [-11.94, -2.27, 54.26], [-7.01, 2.95, 54.46], [-10.54, 2.98, 54.04], [-8.95, 4.68, 54.03], [-10.43, 2.97, 51.99], [-12.44, -2.25, 51.82], [-8.81, 4.69, 51.85], [-7.37, 2.96, 51.68], [-8.83, 4.65, 49.59], [-10.82, 2.95, 49.41], [-7.29, 3.01, 49.4], [-12.81, -2.29, 49.24], [-7.23, 2.91, 47.16], [-9.22, -2.28, 46.98], [-12.73, -2.21, 46.97], [-11.22, 2.93, 46.81], [-12.68, -2.31, 44.73], [-7.62, 2.95, 44.55], [-11.14, 3.01, 44.54], [-9.62, -2.29, 44.38], [-11.08, 2.91, 42.3], [-13.07, -2.28, 42.12], [-9.54, -2.21, 42.11], [-8.03, 2.93, 41.95], [-9.48, -2.31, 39.87], [-11.47, 2.95, 39.69], [-7.94, 3.01, 39.68], [-13.47, -2.29, 39.52], [-7.89, 2.91, 37.43], [-9.87, -2.28, 37.26], [-13.39, -2.21, 37.25], [-11.87, 2.93, 37.09], [-13.33, -2.25, 35.02], [-8.25, 3.0, 34.82], [-11.87, 2.92, 34.79], [-10.27, -2.21, 34.67], [-11.76, 2.88, 32.65], [-13.69, 1.17, 32.16], [-10.16, 1.33, 32.56], [-8.75, 2.91, 32.42], [-4.91, 4.69, 54.26], [-14.05, -0.54, 54.46], [-3.5, 2.98, 54.04], [-1.91, 4.68, 54.03], [-3.39, 2.97, 51.99], [-5.4, 4.71, 51.82], [-1.77, 4.69, 51.85], [-0.33, 2.96, 51.68], [-1.79, 4.65, 49.59], [-3.78, 2.95, 49.41], [-0.25, 3.01, 49.4], [-5.78, 4.67, 49.24], [-0.19, 2.91, 47.16], [-2.18, 4.69, 46.98], [-5.69, 4.75, 46.97], [-4.18, 2.93, 46.81], [-5.64, 4.65, 44.73], [-0.59, 2.95, 44.55], [-4.1, 3.01, 44.54], [-2.58, 4.67, 44.38], [-4.04, 2.91, 42.3], [-6.03, 4.69, 42.12], [-2.5, 4.75, 42.11], [-0.99, 2.93, 41.95], [-2.44, 4.65, 39.87], [-4.43, 2.95, 39.69], [-0.9, 3.01, 39.68], [-6.43, 4.67, 39.52], [-0.85, 2.91, 37.43], [-2.84, 4.69, 37.26], [-6.35, 4.75, 37.25], [-4.83, 2.93, 37.09], [-6.29, 4.72, 35.02], [-1.21, 2.99, 34.83], [-4.83, 2.92, 34.79], [-3.24, 4.75, 34.68], [-4.72, 2.87, 32.66], [-6.67, 1.17, 32.15], [-3.13, 1.31, 32.59], [-1.73, 2.93, 32.43], [-11.94, 1.21, 54.26], [-7.01, -0.54, 54.46], [-10.54, -0.51, 54.04], [-8.95, 1.2, 54.03], [-10.43, -0.52, 51.99], [-12.44, 1.23, 51.82], [-8.81, 1.2, 51.85], [-7.37, -0.52, 51.68], [-8.83, 1.17, 49.59], [-10.82, -0.54, 49.41], [-7.29, -0.47, 49.4], [-12.81, 1.19, 49.24], [-7.23, -0.57, 47.16], [-9.22, 1.21, 46.98], [-12.73, 1.27, 46.97], [-11.22, -0.55, 46.81], [-12.68, 1.17, 44.73], [-7.62, -0.54, 44.55], [-11.14, -0.47, 44.54], [-9.62, 1.19, 44.38], [-11.08, -0.57, 42.3], [-13.07, 1.21, 42.12], [-9.54, 1.27, 42.11], [-8.03, -0.55, 41.95], [-9.48, 1.17, 39.87], [-11.47, -0.54, 39.69], [-7.94, -0.47, 39.68], [-13.47, 1.19, 39.52], [-7.89, -0.57, 37.43], [-9.87, 1.21, 37.26], [-13.39, 1.27, 37.25], [-11.87, -0.55, 37.09], [-13.33, 1.23, 35.02], [-8.25, -0.48, 34.83], [-11.87, -0.56, 34.79], [-10.28, 1.27, 34.68], [-11.76, -0.6, 32.66], [-13.7, -2.31, 32.04], [-10.17, -2.16, 32.59], [-8.76, -0.58, 32.42]], "relaxed_positions_A": [[-10.05, 3.49, 6.98], [-12.06, 2.33, 8.25], [-12.07, 2.32, 11.05], [-8.04, 0.0, 12.32], [-12.07, 2.32, 15.42], [-10.06, 1.16, 16.69], [-10.06, 1.16, 19.48], [-12.07, 2.32, 20.75], [-10.06, 1.16, 23.85], [-12.06, -0.0, 25.11], [-14.11, -3.45, 27.88], [-10.05, 1.12, 29.29], [-6.03, 3.49, 6.98], [-8.04, 2.33, 8.25], [-8.04, 2.32, 11.05], [-4.02, 0.0, 12.32], [-8.04, 2.32, 15.42], [-6.03, 1.16, 16.69], [-6.03, 1.16, 19.48], [-8.04, 2.32, 20.75], [-6.03, 1.16, 23.85], [-8.05, 0.0, 25.11], [-10.06, 3.38, 27.93], [-6.0, 1.13, 29.06], [-8.04, 0.01, 6.98], [-10.05, -1.15, 8.25], [-10.06, -1.16, 11.05], [-6.03, 3.48, 12.32], [-10.06, -1.16, 15.42], [-8.04, 4.64, 16.69], [-8.04, 4.64, 19.48], [-10.06, -1.16, 20.75], [-8.04, 4.64, 23.85], [-10.06, 3.48, 25.12], [-11.99, -0.03, 27.89], [-8.05, 4.61, 29.17], [-2.01, 3.49, 6.98], [-4.02, 2.33, 8.25], [-4.02, 2.32, 11.05], [0.0, 0.0, 12.32], [-4.02, 2.32, 15.42], [-2.01, 1.16, 16.69], [-2.01, 1.16, 19.48], [-4.02, 2.32, 20.75], [-2.01, 1.16, 23.85], [-4.02, -0.01, 25.12], [-6.01, 3.51, 27.87], [-2.0, 1.13, 29.3], [-4.02, 0.01, 6.98], [-6.03, -1.15, 8.25], [-6.03, -1.16, 11.05], [-2.01, 3.48, 12.32], [-6.03, -1.16, 15.42], [-4.02, 4.64, 16.69], [-4.02, 4.64, 19.48], [-6.03, -1.16, 20.75], [-4.02, 4.64, 23.85], [-6.02, 3.49, 25.1], [-8.08, -0.03, 27.9], [-4.03, 4.61, 29.28], [-12.06, 0.01, 6.98], [-14.07, -1.15, 8.25], [0.0, 2.32, 11.05], [-10.06, 3.48, 12.32], [0.0, 2.32, 15.42], [-12.07, -2.32, 16.69], [-12.07, -2.32, 19.48], [0.0, 2.32, 20.75], [-12.07, -2.32, 23.85], [-0.0, 0.01, 25.1], [-2.08, 3.39, 27.94], [-12.06, -2.35, 29.18], [-14.07, -3.48, 6.98], [-2.01, 5.81, 8.25], [-2.01, 5.81, 11.05], [-12.07, 0.0, 12.32], [-2.01, 5.81, 15.42], [-14.08, 1.16, 16.69], [0.0, 4.64, 19.48], [-2.01, 5.81, 20.75], [0.0, 4.64, 23.85], [-2.02, 3.48, 25.13], [-3.92, -0.08, 27.92], [-14.07, 1.13, 29.04], [-4.92, 1.21, 54.24], [-14.06, 2.95, 54.44], [-3.51, -0.5, 54.03], [-1.92, 1.2, 54.01], [-3.41, -0.51, 51.97], [-5.41, 1.23, 51.8], [-1.78, 1.2, 51.83], [-0.35, 6.44, 51.66], [-1.8, 1.17, 49.57], [-3.79, -0.53, 49.39], [-0.26, 6.5, 49.39], [-5.79, 1.19, 49.22], [-0.21, 6.4, 47.14], [-2.19, 1.21, 46.96], [-5.7, 1.27, 46.95], [-4.19, -0.55, 46.79], [-5.65, 1.17, 44.71], [-0.6, 6.43, 44.53], [-4.11, -0.47, 44.52], [-2.59, 1.19, 44.36], [-4.05, -0.57, 42.28], [-6.04, 1.21, 42.1], [-2.51, 1.27, 42.09], [-1.0, 6.42, 41.93], [-2.46, 1.17, 39.85], [-4.44, -0.53, 39.67], [-0.92, 6.5, 39.66], [-6.44, 1.19, 39.5], [-0.86, 6.4, 37.42], [-2.85, 1.21, 37.24], [-6.36, 1.27, 37.23], [-4.84, -0.55, 37.07], [-6.29, 1.24, 34.98], [-1.21, 6.49, 34.81], [-4.84, -0.56, 34.79], [-3.23, 1.28, 34.65], [-4.72, -0.58, 32.63], [-6.63, 4.67, 32.13], [-3.13, 4.8, 32.58], [-1.72, 6.38, 32.38], [-11.96, -2.27, 54.24], [-7.03, 2.95, 54.44], [-10.55, 2.98, 54.03], [-8.96, 4.68, 54.01], [-10.44, 2.97, 51.97], [-12.45, -2.25, 51.8], [-8.82, 4.69, 51.83], [-7.38, 2.96, 51.66], [-8.84, 4.66, 49.57], [-10.83, 2.95, 49.39], [-7.3, 3.01, 49.39], [-12.83, -2.29, 49.22], [-7.24, 2.92, 47.14], [-9.23, -2.28, 46.96], [-12.74, -2.21, 46.95], [-11.23, 2.94, 46.79], [-12.69, -2.31, 44.71], [-7.64, 2.95, 44.53], [-11.15, 3.01, 44.52], [-9.63, -2.29, 44.36], [-11.09, 2.92, 42.28], [-13.08, -2.28, 42.1], [-9.55, -2.21, 42.09], [-8.04, 2.94, 41.93], [-9.49, -2.31, 39.85], [-11.48, 2.95, 39.67], [-7.95, 3.01, 39.66], [-13.48, -2.29, 39.5], [-7.9, 2.92, 37.42], [-9.89, -2.28, 37.24], [-13.4, -2.21, 37.23], [-11.88, 2.94, 37.07], [-13.32, -2.25, 34.98], [-8.25, 3.0, 34.81], [-11.88, 2.92, 34.79], [-10.27, -2.2, 34.65], [-11.76, 2.89, 32.63], [-13.68, 1.18, 32.18], [-10.17, 1.32, 32.58], [-8.76, 2.91, 32.38], [-4.92, 4.7, 54.24], [-14.06, -0.53, 54.44], [-3.51, 2.98, 54.03], [-1.92, 4.68, 54.01], [-3.41, 2.97, 51.97], [-5.41, 4.72, 51.8], [-1.78, 4.69, 51.83], [-0.35, 2.96, 51.66], [-1.8, 4.66, 49.57], [-3.79, 2.95, 49.39], [-0.26, 3.01, 49.39], [-5.79, 4.68, 49.22], [-0.21, 2.92, 47.14], [-2.19, 4.69, 46.96], [-5.7, 4.75, 46.95], [-4.19, 2.94, 46.79], [-5.65, 4.66, 44.71], [-0.6, 2.95, 44.53], [-4.11, 3.01, 44.52], [-2.59, 4.68, 44.36], [-4.05, 2.92, 42.28], [-6.04, 4.69, 42.1], [-2.51, 4.75, 42.09], [-1.0, 2.94, 41.93], [-2.46, 4.66, 39.85], [-4.44, 2.95, 39.67], [-0.92, 3.01, 39.66], [-6.44, 4.68, 39.5], [-0.86, 2.92, 37.42], [-2.85, 4.69, 37.24], [-6.36, 4.75, 37.23], [-4.84, 2.94, 37.07], [-6.28, 4.72, 34.97], [-1.21, 3.0, 34.82], [-4.84, 2.93, 34.79], [-3.24, 4.76, 34.65], [-4.72, 2.88, 32.63], [-6.65, 1.18, 32.17], [-3.14, 1.32, 32.59], [-1.73, 2.92, 32.38], [-11.96, 1.21, 54.24], [-7.03, -0.53, 54.44], [-10.55, -0.5, 54.03], [-8.96, 1.2, 54.01], [-10.44, -0.51, 51.97], [-12.45, 1.23, 51.8], [-8.82, 1.2, 51.83], [-7.38, -0.52, 51.66], [-8.84, 1.17, 49.57], [-10.83, -0.53, 49.39], [-7.3, -0.47, 49.39], [-12.83, 1.19, 49.22], [-7.24, -0.57, 47.14], [-9.23, 1.21, 46.96], [-12.74, 1.27, 46.95], [-11.23, -0.55, 46.79], [-12.69, 1.17, 44.71], [-7.64, -0.53, 44.53], [-11.15, -0.47, 44.52], [-9.63, 1.19, 44.36], [-11.09, -0.57, 42.28], [-13.08, 1.21, 42.1], [-9.55, 1.27, 42.09], [-8.04, -0.55, 41.93], [-9.49, 1.17, 39.85], [-11.48, -0.53, 39.67], [-7.95, -0.47, 39.66], [-13.48, 1.19, 39.5], [-7.9, -0.57, 37.42], [-9.89, 1.21, 37.24], [-13.4, 1.27, 37.23], [-11.88, -0.55, 37.07], [-13.32, 1.24, 34.98], [-8.25, -0.48, 34.82], [-11.88, -0.56, 34.79], [-10.28, 1.28, 34.66], [-11.76, -0.6, 32.63], [-13.68, -2.3, 32.11], [-10.18, -2.16, 32.59], [-8.76, -0.57, 32.38]], "largest_force_eV_per_A": 0.021}, "notes_on_the_results": {"warnings": ["The slab of InSe carries a field, by which its levels are put 0.13 eV lower at the interface than in its middle. The values are less sure for that.", "In r²SCAN's narrower gaps the two crystals' bands overlap, so charge that passes between them may make the offsets too small."], "why_null": "Values of bare_ionisation_energy_eV and bare_electron_affinity_eV that aren't known to be sound are left out."}, "run_times": ["structure search with the learned potential PET-MAD and D3 (244 atoms): 330 s on 16 vCPUs (AMD EPYC).", "r²SCAN+rVV10 potentials and edges of a bulk crystal in our DFT code, 2 runs (4 atoms): 5 to 8 s each on 16 vCPUs (AMD EPYC, Intel Xeon).", "HSE06 band edges of a bulk crystal in our DFT code, 2 runs (4 atoms): 13 s each on 16 vCPUs (AMD EPYC).", "r²SCAN+rVV10 relaxation of a slab in our DFT code (244 atoms): 1,035 s on 60 vCPUs (Intel Xeon).", "r²SCAN+rVV10 single point of a slab in our DFT code (244 atoms): 335 s on 60 vCPUs (Intel Xeon).", "r²SCAN+rVV10 relaxation of a slab in our DFT code, 2 runs (84 to 160 atoms): 72 to 404 s each on 16 vCPUs (AMD EPYC, Intel Xeon).", "r²SCAN+rVV10 single point of a slab in our DFT code, 2 runs (84 to 160 atoms): 139 to 221 s each on 16 vCPUs (Intel Xeon).", "HSE06 band edges of InSe, at listed points and over the zone, in our DFT code (4 atoms): 20 s on 16 vCPUs (AMD EPYC).", "HSE06 band edges of SrZrN₂, at listed points and over the zone, in our DFT code (4 atoms): 11 s on 16 vCPUs (AMD EPYC)."]}